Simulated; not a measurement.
{"property": "local vibrational modes of a defect", "host": "4H-SiC", "formula": "SiC", "defect": "N on a site of C paired with a vacancy of C", "symbol": "N_C–v_C", "charge": "0", "space_group_of_the_host": "P6_3mc", "series": ["Local modes of N on a site of C paired with another defect, in 4H-SiC", "Local modes of N_C–v_C in 4H-SiC, by charge", "Local modes of N_C–v_C(0) across hosts"], "method": "Every value is calculated by DFT, and not measured, in the plane-wave PAW program VASP 6.6.1, and is in the meta-GGA r²SCAN unless it's under another method's name. The cell has 96 sites, on the lattice of r²SCAN in our DFT code, with one mean-value k-point, a cutoff of 500 eV and the PAW files C_GW_new, N_GW_new and Si. Each run began with a rough one in PBEsol. The form and spin that it starts from were the lowest at this charge in HSE06, in a search of many sites, shapes and spins in our DFT code, on an earlier build, in which this charge is stable for some Fermi levels. That leaves out states whose carrier spreads into the host's bands. Such a search misses a lower form in about 4% of cases. r²SCAN relaxed that start, and moved the light atom (N#1) by ±0.02 Å along three axes. The other force constants began as the perfect supercell's in r²SCAN, with guessed springs for new bonds. Those that a local mode needs were then calculated, by further moves along it, until at least 95% of it lay along calculated moves. That analysis is by our own code. To compare methods, the screened hybrid HSE06 and the GGAs PBEsol and RPBE were each set to relax the defect in that cell, and to move one light atom there along its stiffest axis. All keep that one lattice. Each method's own would change its values. There is no dispersion term, spin–orbit coupling, temperature or zero-point expansion of the lattice.", "lab_check": "For modes of heavier atoms, r²SCAN passed a check against 45 measured lines in semiconductors, with none in an oxide. It found no mode for one. Its harmonic values of the rest were 2.0% off on average and 9% at worst, and its changes between defects in one host were 8% off, with the right sign in 269 of the 270 that were over 3%. HSE06 was about 2% off, and PBEsol and RPBE 3 to 4% too low. Over both H and heavier atoms, 45 isotope shifts were 4.6% off. Most of the measured lines were read in abstracts, reviews and tables, and no mode in a gap of the host's bands was among them.", "known_error": "In 95 defects in oxides, nitrides and other crystals with wide gaps, a cell of about twice this size changed local modes by 0.5% on average and 2.6% at most, but for one that relaxed otherwise. A 2×2×2 k-mesh changed those of about 120 defects by 0.2% on average and 3% at most. Harder PAW files at 950 eV changed 115 defects' modes by 0.5% on average and 7% at most. Moving every atom changed three defects' by at most 0.2%. A mode near a band's edge can count as local in one cell and not in another, and one can be missed if it's weakly localised, above all in a gap, or if it lies mostly on a displaced neighbour. Under 1,000 cm⁻¹ HSE06's values, which come from its forces, are now and then rough. ", "definitions": "A local mode here lies outside the perfect crystal's phonon bands (over 1% above their top, or in a gap and 2.5% clear of them), and has at least 30% of its kinetic energy on the light atoms and their neighbours. The defect's other atoms may have modes of their own, which are given apart, and only where they were calculated and lie over 2% above the bands. The point group is that of the atoms within about 3 Å of the defect, to 0.05 Å. Modes that it makes degenerate are given as one, at their mean, since the cell's shape and its k-points can split them, and can lower the point group too. Wavenumbers are harmonic unless they're called anharmonic, and are for each element's commonest isotope. Whether a mode shows in infrared absorption or Raman scattering isn't calculated. A light atom's force constants and own wavenumbers are with every other atom held, along its three principal axes, and aren't lines of a spectrum. Its quartiles are those of the wavenumbers among which its kinetic energy along that axis is shared once all atoms move. Inside the host's bands these are rough, since they rest mostly on the perfect crystal's force constants, and are no sharp lines. A small v is a vacancy.", "structure_in_r²SCAN": {"shape": "One N lies on a 4-fold site of C, with 3 Si at 1.80 to 1.81 Å. A 4-fold site of C is empty, 3.22 Å from the N. Of the host's other atoms, these have drawn together: Si–Si from 3.08 to 2.37 Å.", "point_group": "Cs", "atoms_Å": {"N#1": "0.000 0.000 0.000", "Si#2": "1.502 0.861 0.477", "Si#3": "-0.007 -1.748 0.439", "Si#4": "-1.522 0.864 0.453", "Si#5": "0.449 0.274 -2.545"}, "largest_force_left_eV/Å": 0.005}, "electrons_in_r²SCAN": {"net_spin_μB": 1, "least_gap_within_one_spin_at_the_k_point_eV": 1.34, "energies_of_other_net_spins_above_it_unrelaxed_eV": {"3 μB": 1.67}}, "top_of_the_host's_phonon_bands_in_r²SCAN": "956 cm⁻¹, from the force constants of a perfect cell of 160 sites. Those lack the long-range field of the longest longitudinal optical waves, which may lie higher, or in a gap. Without that field a gap among the optical bands can also close, and a mode in it then isn't listed.", "local_modes": "In r²SCAN none was found about N#1, whose motion is shared among the host's own modes, or only weakly localised.", "light_atoms_in_r²SCAN": [{"atom": "N#1", "neighbours_Å": {"Si#2": 1.796, "Si#3": 1.802, "Si#4": 1.808}, "principal_axes": [{"axis": "-0.60 -0.80 -0.05", "force_constant_eV/Å²": 26.1, "own_wavenumber_cm⁻¹": 712, "quartiles_cm⁻¹": [730, 740, 790]}, {"axis": "-0.80 0.60 -0.03", "force_constant_eV/Å²": 25.3, "own_wavenumber_cm⁻¹": 701, "quartiles_cm⁻¹": [720, 730, 760]}, {"axis": "-0.06 -0.02 1.00", "force_constant_eV/Å²": 10.4, "own_wavenumber_cm⁻¹": 450, "quartiles_cm⁻¹": [360, 450, 510]}]}], "own_wavenumber_of_N#1_along_its_stiffest_axis": {"by_method_cm⁻¹": {"r²SCAN": 712, "HSE06": 721, "PBEsol": 690, "RPBE": 693}, "methods'_range_as_%_of_their_mean": 4.4}, "bonds_by_method_Å": {"mean from N#1 to Si#2, Si#3 and Si#4": {"r²SCAN": 1.802, "HSE06": 1.799, "PBEsol": 1.812, "RPBE": 1.814}}, "host_crystal": {"primitive_cell_Å": ["3.0779 0.0000 0.0000", "-1.5390 2.6655 0.0000", "0.0000 0.0000 10.0772"], "supercell_matrices": {"96 sites": [[4, 2, 0], [-2, 2, 0], [1, 2, 1]]}}, "run_times": ["r²SCAN relaxation, force constants and local modes, in VASP, in the small cell (95 atoms): 2,786 s on 16 vCPUs (AMD EPYC).", "HSE06 relaxation and displacements, in VASP, in the small cell (95 atoms): 1,551 s on 32 vCPUs (AMD EPYC).", "PBEsol relaxation and displacements, in VASP, in the small cell (95 atoms): 408 s on 16 vCPUs (AMD EPYC).", "RPBE relaxation and displacements, in VASP, in the small cell (95 atoms): 488 s on 16 vCPUs (AMD EPYC).", "r²SCAN single point at another spin, in VASP, in the small cell (95 atoms): 117 s on 16 vCPUs (AMD EPYC)."]}